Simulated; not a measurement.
{"material": "Fm-3m K₂SiF₆(111) on R3m Sb₂TeSe₂(0001)", "family": "junctions of semiconductors and insulators", "design": {"substrate": "Sb2TeSe2", "film": "K2SiF6", "fit": 1}, "method": "One abrupt interface between two stoichiometric slabs in vacuum, at 0 K, with the film strained to the substrate. Indices are on the axes of each space group's standard setting. Each crystal was relaxed beforehand in r²SCAN+rVV10 in VASP. The learned potential PET-MAD ranked its faces and endings, and with D3 chose the arrangement, and but for magnetic metals and some other magnets set the film's thinning and inner displacements and each slab's far face, which DFT holds as they are. r²SCAN+rVV10 in our DFT code (PAW, 480 eV, dipole correction) relaxed up to 6 Å on each side of the interface, and the same atoms of each slab alone, for up to three pairs of endings. The values are those of the pair with the highest work of separation less the cost of its two cuts, which is the potential's less what the bare slabs gain in DFT. Band edges are those of the unstrained bulk crystals in HSE06, plus any spin–orbit shift, lined up by the atoms' potentials in each slab's middle, and followed to the interface along any field there. The spin–orbit shifts of Sb₂TeSe₂ are HSE06's own, on that build. They're how far the whole zone's edges move, against the mean potential, when the coupling is turned on. A bare slab's levels follow its field only until a band edge reaches the Fermi level, but the dipole follows it all the way, as the joined cell's levels do.", "check_against_measurements": {"summary": "The valence offsets were compared with published measurements on 103 pairs, whatever face was measured, and the conduction offsets on 40, many of them derived from measured gaps. They were 0.91 and 0.93 eV off (root mean square). Half of the valence offsets were within 0.38 eV, but 19 missed by over 1 eV, and the worst by 3.9 eV. Sorted afterwards, those with a face that is said to be made neutral by a partly filled plane, or with a warning of a field, did no better than predicting no change, and those with a gap of over 6 eV were about 1.2 eV off. The work and the dipole are unchecked. About a fifth of the library was added after this comparison: most of its magnets, ordered alloys and semimetals, every crystal of over 24 atoms, and those with Pr, Nd or a noble gas.", "properties": {"valence offset": {"bar": "missed, with a mean error in a change of 0.92 eV, against a bar of 0.35 and 1.76 for predicting no change", "least_change_taken_as_resolved": "0.95 eV"}, "conduction offset": {"bar": "missed, with a mean error in a change of 0.70 eV, against a bar of 0.35 and 1.42 for predicting no change", "least_change_taken_as_resolved": "0.95 eV"}}}, "known_limit": "Our DFT code often warns that a k-mesh, which is shifted off Γ, lacks the crystal's symmetry. For 107 bulk crystals with that warning, the HSE06 gaps were within 0.1 eV of VASP's. Its effect on the slabs is untested.", "warnings": ["Nothing tests how far the two crystals would react in time, or whether this interface could be grown. Other faces, endings or oxygen contents can give very different values."], "caution": "Some of these results are doubtful; see the notes after them.", "substrate": {"formula": "Sb2TeSe2", "space_group": "R3m", "lattice_lengths_A": [4.113, 4.113, 29.757], "face": "(0001)", "cells_in_the_ending": 1, "outer_planes_before_relaxing": "Te, Sb at 1.8 Å", "on_the_relaxed_bare_face": "each element's outermost atom lies at a depth of 0.0 Å for Te, 1.8 Å for Sb and 3.6 Å for Se", "hse06_gap_eV": 0.33, "r2scan_rvv10_gap_without_spin_orbit_coupling_eV": 0.57, "spin_orbit_coupling_included": true, "bare_ionisation_energy_eV": null, "bare_electron_affinity_eV": null}, "film": {"formula": "K2SiF6", "space_group": "Fm-3m", "lattice_lengths_A": [7.905, 7.905, 7.905], "face": "(111)", "cells_in_the_ending": 1, "outer_planes_before_relaxing": "KF₃, Si at 1.1 Å, KF₃ at 2.2 Å", "on_the_relaxed_bare_face": "each element's outermost atom lies at a depth of 0.0 Å for K, 0.2 Å for F and 1.1 Å for Si", "note": "The lattice lengths are the unstrained crystal's, and the bare levels the strained film's.", "hse06_gap_eV": 10.2, "r2scan_rvv10_gap_without_spin_orbit_coupling_eV": 8.76, "spin_orbit_coupling_included": false, "bare_ionisation_energy_eV": 9.35, "bare_electron_affinity_eV": -0.85}, "fit": "4 cells of K₂SiF₆(111) on 7 of Sb₂TeSe₂(0001), with [10-1] along [41-50], in 102.6 Å² and 249 atoms; the film is strained by −2.6% and −2.6% in the plane and +2.1% along its normal", "values": {"valence_offset_eV": -4.74, "conduction_offset_eV": 5.13, "work_of_separation_J_per_m2": 0.19, "shortest_distance_across_A": 3.43, "interface_dipole_eV": -0.34, "alignment": "straddling (type I), with the lower conduction edge in Sb₂TeSe₂ and the higher valence edge in Sb₂TeSe₂"}, "standard_errors": {"valence_offset_eV": 0.12, "conduction_offset_eV": 0.12, "interface_dipole_eV": 0.12}, "definitions": {"valence_offset_eV": "The film's valence edge less the substrate's.", "conduction_offset_eV": "The film's conduction edge less the substrate's.", "work_of_separation_J_per_m2": "The energy to part the interface into two relaxed slabs, with the film still strained.", "shortest_distance_across_A": "The shortest distance between an atom of the substrate and one of the film.", "interface_dipole_eV": "How far joining raises the film's levels against the substrate's, from where a common vacuum level puts them.", "standard_errors": "Rough allowances for tied endings, a field in a slab, charge in r²SCAN's bands or a semimetal's gap on the k-mesh. They aren't statistical, and leave out the method's own error."}, "search": ["the learned potential PET-MAD, with D3's dispersion, relaxed 32 placings, and has a work of separation of 0.22 J/m² for this one", "Sb₂TeSe₂ ends, before relaxing and in one cell of its face, in Te, Sb at 1.8 Å", "K₂SiF₆ ends, before relaxing and in one cell of its face, in KF₃, Si at 1.1 Å, KF₃ at 2.2 Å"], "other_endings": [], "bonding": "shortest distance across 3.43 Å (K–Te, the film's atom first); contacts within 1.17 times their covalent radii and 0.7 Å of both atoms' shortest: K–Te 5.8 per nm² at 3.43–3.95 Å", "structure": {"cell_A": [[-2.057, 10.687, 0.0], [-8.227, -7.125, 0.0], [0.0, 0.0, 60.48]], "symbols": "Se Sb Se Sb Te Se Sb Se Sb Te Se Sb Se Sb Te Se Sb Se Sb Te Se Sb Se Sb Te Se Sb Se Sb Te Se Sb Se Sb Te Se Sb Se Sb Te Se Sb Se Sb Te Se Sb Se Sb Te Se Sb Se Sb Te Se Sb Se Sb Te Se Sb Se Sb Te Se Sb Se Sb Te Se Sb Se Sb Te Se Sb Se Sb Te Se Sb Se Sb Te Se Sb Se Sb Te Se Sb Se Sb Te Se Sb Se Sb Te Se Sb Se Sb Te K F F F Si F F F K K F F F Si F F F K K F F F Si F F F K K F F F Si F F F K K F F F Si F F F K K F F F Si F F F K K F F F Si F F F K K F F F Si F F F K K F F F Si F F F K K F F F Si F F F K K F F F Si F F F K K F F F Si F F F K K F F F Si F F F K K F F F Si F F F K K F F F Si F F F K K F F F Si F F F K", "substrate_atoms": 105, "positions_from_the_learned_potential_A": [[-6.17, -1.19, 7.06], [-4.11, -0.0, 8.55], [-4.11, -2.37, 10.38], [-6.17, -1.19, 12.23], [-6.17, -3.56, 14.0], [-4.11, -2.37, 16.99], [-6.17, -1.19, 18.5], [-6.17, -3.56, 20.3], [-4.11, -2.37, 22.15], [-6.17, -1.19, 23.92], [-6.17, -3.56, 26.91], [-4.11, -2.37, 28.41], [-6.16, -1.19, 30.22], [-4.15, 7.11, 32.09], [-4.13, -2.38, 33.84], [-8.22, 2.37, 7.06], [-6.17, 3.56, 8.55], [-6.16, 1.19, 10.38], [-8.23, 2.37, 12.23], [-8.23, 0.0, 14.0], [-6.17, 1.19, 16.99], [-8.23, 2.37, 18.5], [-8.23, 0.0, 20.3], [-6.17, 1.19, 22.15], [-8.23, 2.37, 23.92], [-8.23, 0.0, 26.91], [-6.17, 1.19, 28.41], [-8.24, 2.39, 30.21], [-4.11, 0.02, 32.1], [-6.19, 1.18, 33.83], [-4.11, 2.37, 7.06], [-2.05, 3.56, 8.55], [-2.05, 1.19, 10.38], [-4.11, 2.37, 12.23], [-4.11, 0.0, 14.0], [-2.06, 1.19, 16.99], [-4.11, 2.37, 18.5], [-4.11, 0.0, 20.3], [-2.06, 1.19, 22.15], [-4.11, 2.37, 23.92], [-4.11, 0.0, 26.91], [-2.06, 1.19, 28.41], [-4.13, 2.36, 30.22], [-2.06, 10.67, 32.1], [-2.05, 1.2, 33.86], [-6.17, 5.94, 7.06], [-4.11, 7.12, 8.55], [-4.11, 4.75, 10.38], [-6.17, 5.94, 12.23], [-6.17, 3.56, 14.0], [-4.11, 4.75, 16.99], [-6.17, 5.94, 18.5], [-6.17, 3.56, 20.3], [-4.11, 4.75, 22.15], [-6.17, 5.94, 23.92], [-6.17, 3.56, 26.91], [-4.11, 4.75, 28.41], [-6.16, 5.93, 30.21], [-2.07, 3.54, 32.06], [-4.11, 4.74, 33.84], [-8.22, -4.75, 7.06], [-6.17, -3.56, 8.55], [-8.22, 4.75, 10.38], [-8.23, -4.75, 12.23], [-10.28, 3.56, 14.0], [-8.23, 4.75, 16.99], [-8.23, -4.75, 18.5], [-10.28, 3.56, 20.3], [-8.23, 4.75, 22.15], [-8.23, -4.75, 23.92], [-10.28, 3.56, 26.91], [-8.23, 4.75, 28.41], [-8.24, -4.75, 30.22], [-6.18, 3.57, 32.12], [-8.24, 4.76, 33.85], [-2.05, 5.94, 7.06], [-8.22, -0.0, 8.55], [-8.22, -2.37, 10.38], [-2.06, 5.94, 12.23], [-2.06, 3.56, 14.0], [-8.23, -2.37, 16.99], [-2.06, 5.94, 18.5], [-2.06, 3.56, 20.3], [-8.23, -2.37, 22.15], [-2.06, 5.94, 23.92], [-2.06, 3.56, 26.91], [-8.23, -2.37, 28.41], [-2.06, 5.94, 30.22], [-6.15, -3.57, 32.06], [-8.22, -2.36, 33.74], [-2.05, -1.19, 7.06], [-10.28, 3.56, 8.55], [-2.05, 8.31, 10.38], [-2.06, -1.19, 12.23], [-4.11, 7.12, 14.0], [-2.06, 8.31, 16.99], [-2.06, -1.19, 18.5], [-4.11, 7.12, 20.3], [-2.06, 8.31, 22.15], [-2.06, -1.19, 23.92], [-4.11, 7.12, 26.91], [-2.06, 8.31, 28.41], [-2.06, -1.19, 30.22], [-8.24, 0.02, 32.04], [-2.06, 8.29, 33.82], [-2.31, 6.82, 53.42], [-7.33, -4.01, 53.23], [-1.98, 4.11, 53.23], [-7.91, -1.03, 53.23], [-3.34, 3.85, 52.27], [-3.47, 8.15, 51.27], [-8.81, 0.03, 51.28], [-2.89, 5.15, 51.28], [-8.48, -2.68, 50.99], [-3.34, 3.85, 48.75], [-1.14, 5.5, 48.52], [-7.12, -2.45, 48.52], [-0.74, 3.14, 48.52], [-8.49, -2.69, 47.53], [-7.6, -3.75, 46.55], [-1.62, 4.2, 46.55], [-8.01, -1.39, 46.55], [-2.32, 6.82, 46.32], [-8.49, -2.69, 44.09], [-3.2, 7.88, 43.86], [-9.18, -0.08, 43.86], [-2.79, 5.52, 43.86], [-2.32, 6.81, 42.88], [-1.43, 5.75, 41.89], [-3.68, 6.58, 41.89], [-1.84, 8.11, 41.89], [-3.34, 3.85, 41.66], [-2.32, 6.82, 39.42], [-7.33, -4.02, 39.13], [-2.01, 4.1, 39.14], [-7.9, -1.01, 39.13], [-7.46, 0.29, 38.13], [-3.48, 8.14, 37.17], [-8.82, 0.03, 37.17], [-2.89, 5.16, 37.18], [-8.49, -2.69, 37.13], [-5.4, -2.09, 53.42], [-4.25, 4.9, 53.23], [-7.12, 5.89, 53.23], [-4.83, 7.88, 53.23], [-6.43, -5.06, 52.27], [-6.55, -0.75, 51.27], [-3.67, -1.75, 51.28], [-5.97, -3.75, 51.28], [-5.4, 6.22, 50.99], [-6.43, -5.06, 48.75], [-4.23, -3.41, 48.52], [-4.04, 6.46, 48.52], [-5.88, 4.92, 48.52], [-5.4, 6.22, 47.53], [-4.52, 5.16, 46.55], [-6.76, 5.99, 46.55], [-4.92, 7.52, 46.55], [-5.4, -2.09, 46.32], [-5.4, 6.22, 44.09], [-6.29, -1.03, 43.86], [-4.04, -1.86, 43.86], [-5.88, -3.39, 43.86], [-5.4, -2.09, 42.88], [-4.52, -3.15, 41.89], [-6.76, -2.33, 41.89], [-4.92, -0.79, 41.89], [-6.43, -5.06, 41.66], [-5.4, -2.08, 39.42], [-4.26, 4.89, 39.13], [-7.13, 5.9, 39.13], [-4.82, 7.89, 39.14], [-2.32, -1.49, 38.14], [-6.55, -0.76, 37.16], [-3.69, -1.75, 37.19], [-5.97, -3.75, 37.17], [-5.4, 6.23, 37.04], [-6.43, 3.26, 53.42], [-3.22, -0.45, 53.23], [-6.09, 0.55, 53.23], [-3.8, 2.54, 53.23], [-7.46, 0.29, 52.27], [-7.58, 4.59, 51.27], [-4.69, 3.59, 51.28], [-7.0, 1.59, 51.28], [-4.37, 0.88, 50.99], [-7.46, 0.28, 48.75], [-5.26, 1.94, 48.52], [-3.01, 1.11, 48.52], [-4.85, -0.42, 48.52], [-4.37, 0.88, 47.53], [-3.49, -0.18, 46.55], [-5.73, 0.64, 46.55], [-3.9, 2.18, 46.55], [-6.43, 3.25, 46.32], [-4.37, 0.88, 44.09], [-7.31, 4.31, 43.86], [-5.07, 3.49, 43.86], [-6.91, 1.95, 43.86], [-6.43, 3.25, 42.88], [-5.54, 2.19, 41.89], [-7.79, 3.02, 41.89], [-5.95, 4.55, 41.89], [-7.46, 0.28, 41.66], [-6.43, 3.25, 39.43], [-3.21, -0.45, 39.14], [-6.1, 0.55, 39.12], [-3.81, 2.54, 39.12], [-3.35, 3.85, 38.13], [-7.57, 4.57, 37.19], [-4.71, 3.59, 37.16], [-7.01, 1.61, 37.17], [-4.37, 0.88, 37.04], [-1.28, 1.47, 53.42], [-8.36, 1.33, 53.23], [-3.01, 9.45, 53.23], [-8.94, 4.32, 53.23], [-2.31, -1.49, 52.27], [-2.44, 2.81, 51.27], [-7.78, -5.31, 51.28], [-1.86, -0.19, 51.28], [-9.51, 2.66, 50.99], [-2.32, -1.5, 48.75], [-0.12, 0.16, 48.52], [-8.15, 2.89, 48.52], [-1.76, 8.48, 48.52], [-9.51, 2.66, 47.53], [-8.63, 1.6, 46.55], [-2.65, 9.55, 46.55], [-9.04, 3.96, 46.55], [-1.29, 1.47, 46.32], [-9.51, 2.66, 44.09], [-2.17, 2.53, 43.86], [-8.15, -5.42, 43.86], [-1.76, 0.17, 43.86], [-1.29, 1.47, 42.88], [-0.4, 0.41, 41.89], [-2.65, 1.24, 41.89], [-0.81, 2.77, 41.89], [-2.32, -1.5, 41.66], [-1.29, 1.47, 39.42], [-8.36, 1.33, 39.13], [-3.01, 9.45, 39.12], [-8.93, 4.33, 39.14], [-6.42, -5.06, 38.14], [-2.44, 2.8, 37.17], [-7.79, -5.33, 37.17], [-1.86, -0.19, 37.17], [-9.52, 2.67, 37.05]], "relaxed_positions_A": [[-6.17, -1.19, 7.06], [-4.11, -0.0, 8.55], [-4.11, -2.37, 10.38], [-6.17, -1.19, 12.23], [-6.17, -3.56, 14.0], [-4.11, -2.37, 16.99], [-6.17, -1.19, 18.5], [-6.17, -3.56, 20.3], [-4.11, -2.37, 22.15], [-6.17, -1.19, 23.92], [-6.17, -3.56, 26.91], [-4.11, -2.37, 28.41], [-6.16, -1.19, 30.25], [-4.14, 7.12, 32.08], [-4.12, -2.38, 33.86], [-8.22, 2.37, 7.06], [-6.17, 3.56, 8.55], [-6.16, 1.19, 10.38], [-8.23, 2.37, 12.23], [-8.23, 0.0, 14.0], [-6.17, 1.19, 16.99], [-8.23, 2.37, 18.5], [-8.23, 0.0, 20.3], [-6.17, 1.19, 22.15], [-8.23, 2.37, 23.92], [-8.23, 0.0, 26.91], [-6.17, 1.19, 28.41], [-8.23, 2.39, 30.24], [-4.11, 0.02, 32.09], [-6.19, 1.19, 33.84], [-4.11, 2.37, 7.06], [-2.05, 3.56, 8.55], [-2.05, 1.19, 10.38], [-4.11, 2.37, 12.23], [-4.11, 0.0, 14.0], [-2.06, 1.19, 16.99], [-4.11, 2.37, 18.5], [-4.11, 0.0, 20.3], [-2.06, 1.19, 22.15], [-4.11, 2.37, 23.92], [-4.11, 0.0, 26.91], [-2.06, 1.19, 28.41], [-4.12, 2.36, 30.25], [-2.06, 10.68, 32.09], [-2.04, 1.2, 33.87], [-6.17, 5.94, 7.06], [-4.11, 7.12, 8.55], [-4.11, 4.75, 10.38], [-6.17, 5.94, 12.23], [-6.17, 3.56, 14.0], [-4.11, 4.75, 16.99], [-6.17, 5.94, 18.5], [-6.17, 3.56, 20.3], [-4.11, 4.75, 22.15], [-6.17, 5.94, 23.92], [-6.17, 3.56, 26.91], [-4.11, 4.75, 28.41], [-6.16, 5.94, 30.24], [-2.06, 3.54, 32.05], [-4.1, 4.74, 33.85], [-8.22, -4.75, 7.06], [-6.17, -3.56, 8.55], [-8.22, 4.75, 10.38], [-8.23, -4.75, 12.23], [-10.28, 3.56, 14.0], [-8.23, 4.75, 16.99], [-8.23, -4.75, 18.5], [-10.28, 3.56, 20.3], [-8.23, 4.75, 22.15], [-8.23, -4.75, 23.92], [-10.28, 3.56, 26.91], [-8.23, 4.75, 28.41], [-8.23, -4.75, 30.25], [-6.17, 3.57, 32.11], [-8.22, 4.76, 33.86], [-2.05, 5.94, 7.06], [-8.22, -0.0, 8.55], [-8.22, -2.37, 10.38], [-2.06, 5.94, 12.23], [-2.06, 3.56, 14.0], [-8.23, -2.37, 16.99], [-2.06, 5.94, 18.5], [-2.06, 3.56, 20.3], [-8.23, -2.37, 22.15], [-2.06, 5.94, 23.92], [-2.06, 3.56, 26.91], [-8.23, -2.37, 28.41], [-2.06, 5.94, 30.25], [-6.15, -3.57, 32.06], [-8.22, -2.36, 33.76], [-2.05, -1.19, 7.06], [-10.28, 3.56, 8.55], [-2.05, 8.31, 10.38], [-2.06, -1.19, 12.23], [-4.11, 7.12, 14.0], [-2.06, 8.31, 16.99], [-2.06, -1.19, 18.5], [-4.11, 7.12, 20.3], [-2.06, 8.31, 22.15], [-2.06, -1.19, 23.92], [-4.11, 7.12, 26.91], [-2.06, 8.31, 28.41], [-2.06, -1.19, 30.25], [-8.24, 0.02, 32.02], [-2.06, 8.28, 33.83], [-2.31, 6.82, 53.42], [-7.34, -4.01, 53.23], [-1.98, 4.11, 53.23], [-7.91, -1.02, 53.22], [-3.34, 3.85, 52.26], [-3.47, 8.16, 51.27], [-8.81, 0.03, 51.27], [-2.89, 5.16, 51.27], [-8.48, -2.68, 50.98], [-3.34, 3.85, 48.74], [-1.14, 5.5, 48.51], [-7.12, -2.45, 48.51], [-0.74, 3.14, 48.51], [-8.49, -2.68, 47.53], [-7.6, -3.74, 46.54], [-1.62, 4.21, 46.54], [-8.01, -1.38, 46.54], [-2.32, 6.82, 46.32], [-8.49, -2.68, 44.08], [-3.2, 7.88, 43.85], [-9.18, -0.07, 43.85], [-2.79, 5.52, 43.85], [-2.32, 6.82, 42.87], [-1.43, 5.76, 41.89], [-3.68, 6.58, 41.88], [-1.84, 8.12, 41.89], [-3.34, 3.85, 41.66], [-2.32, 6.82, 39.43], [-7.33, -4.01, 39.17], [-2.01, 4.11, 39.18], [-7.9, -1.01, 39.17], [-7.46, 0.3, 38.16], [-3.47, 8.14, 37.2], [-8.82, 0.03, 37.21], [-2.89, 5.17, 37.22], [-8.49, -2.69, 37.17], [-5.4, -2.08, 53.42], [-4.25, 4.9, 53.23], [-7.12, 5.89, 53.23], [-4.83, 7.88, 53.22], [-6.43, -5.05, 52.26], [-6.55, -0.75, 51.27], [-3.67, -1.75, 51.27], [-5.98, -3.75, 51.27], [-5.4, 6.23, 50.98], [-6.43, -5.06, 48.74], [-4.23, -3.4, 48.51], [-4.04, 6.46, 48.51], [-5.88, 4.93, 48.51], [-5.4, 6.22, 47.53], [-4.52, 5.16, 46.54], [-6.76, 5.99, 46.54], [-4.92, 7.52, 46.54], [-5.4, -2.09, 46.32], [-5.4, 6.22, 44.08], [-6.29, -1.03, 43.85], [-4.04, -1.85, 43.85], [-5.88, -3.39, 43.85], [-5.4, -2.09, 42.87], [-4.52, -3.15, 41.89], [-6.76, -2.32, 41.88], [-4.92, -0.79, 41.89], [-6.43, -5.06, 41.66], [-5.39, -2.08, 39.43], [-4.26, 4.89, 39.16], [-7.13, 5.9, 39.17], [-4.82, 7.89, 39.17], [-2.31, -1.49, 38.17], [-6.55, -0.76, 37.21], [-3.69, -1.75, 37.22], [-5.97, -3.75, 37.21], [-5.41, 6.23, 37.04], [-6.43, 3.26, 53.42], [-3.22, -0.44, 53.23], [-6.09, 0.55, 53.23], [-3.8, 2.54, 53.22], [-7.46, 0.29, 52.26], [-7.58, 4.59, 51.27], [-4.69, 3.6, 51.27], [-7.0, 1.59, 51.27], [-4.37, 0.88, 50.98], [-7.46, 0.29, 48.74], [-5.26, 1.94, 48.51], [-3.01, 1.12, 48.51], [-4.85, -0.42, 48.51], [-4.37, 0.88, 47.53], [-3.49, -0.18, 46.54], [-5.73, 0.65, 46.54], [-3.9, 2.18, 46.54], [-6.43, 3.26, 46.32], [-4.37, 0.88, 44.08], [-7.31, 4.32, 43.85], [-5.07, 3.49, 43.85], [-6.91, 1.96, 43.85], [-6.43, 3.26, 42.87], [-5.54, 2.19, 41.89], [-7.79, 3.02, 41.88], [-5.95, 4.55, 41.89], [-7.46, 0.29, 41.66], [-6.43, 3.25, 39.43], [-3.21, -0.45, 39.17], [-6.1, 0.55, 39.16], [-3.81, 2.54, 39.16], [-3.36, 3.85, 38.17], [-7.56, 4.58, 37.23], [-4.71, 3.59, 37.2], [-7.0, 1.61, 37.21], [-4.36, 0.88, 37.04], [-1.28, 1.48, 53.42], [-8.36, 1.34, 53.23], [-3.01, 9.46, 53.23], [-8.94, 4.32, 53.22], [-2.31, -1.49, 52.26], [-2.44, 2.81, 51.27], [-7.78, -5.31, 51.27], [-1.86, -0.19, 51.27], [-9.51, 2.67, 50.98], [-2.32, -1.49, 48.74], [-0.12, 0.16, 48.51], [-8.15, 2.9, 48.51], [-1.77, 8.49, 48.51], [-9.51, 2.66, 47.53], [-8.63, 1.6, 46.54], [-2.65, 9.55, 46.54], [-9.04, 3.96, 46.54], [-1.29, 1.48, 46.32], [-9.51, 2.66, 44.08], [-2.17, 2.54, 43.85], [-8.15, -5.42, 43.85], [-1.77, 0.18, 43.85], [-1.29, 1.47, 42.87], [-0.4, 0.41, 41.89], [-2.65, 1.24, 41.88], [-0.81, 2.77, 41.89], [-2.32, -1.49, 41.66], [-1.29, 1.47, 39.43], [-8.36, 1.33, 39.17], [-3.01, 9.45, 39.15], [-8.93, 4.33, 39.18], [-6.42, -5.06, 38.18], [-2.44, 2.8, 37.22], [-7.79, -5.32, 37.22], [-1.86, -0.18, 37.2], [-9.51, 2.67, 37.06]], "largest_force_eV_per_A": 0.027}, "notes_on_the_results": {"warnings": ["The slab of Sb₂TeSe₂ carries a field, by which its levels are put 0.77 eV lower at the interface than in its middle. The values are less sure for that.", "In the slab of Sb₂TeSe₂, the elements' potentials have shifted from the bulk's by amounts that differ by 0.33 eV, and their mean places its edges.", "Spin–orbit coupling may close or invert Sb₂TeSe₂'s gap, so its edges may be out by a few tenths of an eV.", "The comparison with measurements had no search of the whole zone, and took every spin–orbit shift from r²SCAN, so it doesn't test how the edges of Sb₂TeSe₂ are found here."], "why_null": "Values of bare_ionisation_energy_eV and bare_electron_affinity_eV that aren't known to be sound are left out."}, "run_times": ["structure search with the learned potential PET-MAD and D3 (249 atoms): 956 s on 16 vCPUs (AMD EPYC).", "r²SCAN+rVV10 potentials and edges of a bulk crystal in our DFT code, 2 runs (5 to 9 atoms): 5 to 6 s each on 16 vCPUs (AMD EPYC).", "HSE06 band edges of a bulk crystal in our DFT code, 2 runs (5 to 9 atoms): 10 to 21 s each on 16 vCPUs (AMD EPYC, Intel Xeon).", "r²SCAN+rVV10 relaxation of a slab in our DFT code, 3 runs (105 to 249 atoms): 109 to 1,332 s each on 16 vCPUs (Intel Xeon).", "r²SCAN+rVV10 single point of a slab in our DFT code, 3 runs (105 to 249 atoms): 78 to 443 s each on 16 vCPUs (Intel Xeon).", "HSE06 band edges of Sb₂TeSe₂, at listed points and over the zone, in our DFT code (5 atoms): 22 s on 16 vCPUs (Intel Xeon).", "HSE06 band edges of Sb₂TeSe₂ over the zone, without and with spin–orbit coupling, each started from r²SCAN, in our DFT code (5 atoms): 251 s on 16 vCPUs (Intel Xeon).", "HSE06 band edges of K₂SiF₆, at listed points and over the zone, in our DFT code (9 atoms): 10 s on 16 vCPUs (AMD EPYC)."]}